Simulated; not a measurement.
{"formula": "CaTa2O3(PO4)2", "space_group": "C2/c", "property": "elastic stiffness", "method": {"name": "r²SCAN, from the stresses under strains of about 1% with the atoms relaxed, at 0 K", "program": "dft", "known_error": "In our tests of r²SCAN on semiconductors and insulators without moments, the bulk modulus was typically 6% from the measured one (167 crystals), and the shear modulus 4%, mostly too high (57)."}, "notes": ["The constants are the independent ones, in Voigt's notation, with x along a and y in the plane of a and b.", "The first three moduli are a polycrystal's, as Hill's means of Reuss's and Voigt's bounds, and they give the sound speeds and the Debye temperature. The hydrostatic bulk modulus is a single crystal's, in the limit of zero pressure. The minimum conductivity is Cahill's estimate of what vibrations alone would carry in the same solid fully disordered, at high temperature, and isn't the crystal's.", "An elastically stable crystal can still have unstable vibrations.", "The values leave out spin–orbit coupling.", "The remaining notes are on the crystal's structure and ground state.", "In a wide-gap oxide of Ti, V, Nb, Ta, Mo or W, the gap in r²SCAN is typically 0 to 15% below the measured edge of absorption, by our tests."], "values": {"bulk_modulus_GPa": 98.5, "shear_modulus_GPa": 56.9, "young_modulus_GPa": 143, "poisson_ratio": 0.26, "elastically_stable": true, "elastic_constants_GPa": {"C11": 281, "C12": 55.7, "C13": 65.0, "C22": 147, "C23": 46.4, "C33": 171, "C44": 44.3, "C55": 57.6, "C66": 53.0, "C15": -10.1, "C25": -14.8, "C35": -6.2, "C46": 12.2}, "density_g_per_cm3": 5.05, "hydrostatic_bulk_modulus_GPa": 93.3, "bulk_modulus_bounds_GPa": [93.3, 104], "shear_modulus_bounds_GPa": [54.1, 59.8], "universal_anisotropy_index": 0.64, "bulk_over_shear_modulus": 1.73, "young_moduli_along_x_y_z_GPa": [246, 126, 148], "linear_compressibilities_along_x_y_z_per_TPa": [1.72, 5.13, 3.87], "longitudinal_sound_speed_km_per_s": 5.88, "transverse_sound_speed_km_per_s": 3.36, "mean_sound_speed_km_per_s": 3.73, "debye_temperature_K": 471, "minimum_lattice_thermal_conductivity_W_per_m_K": 1.3}, "structure": {"cell": {"a": 14.969, "b": 10.793, "c": 5.225, "beta": 93.75}, "sites": [["Ca", "4e", 0, 0.1057, 0.25], ["Ta", "8f", 0.1245, 0.3795, 0.2329], ["P", "8f", 0.1482, 0.1671, 0.7431], ["O", "4e", 0, 0.3319, 0.25], ["O", "8f", 0.0841, 0.0689, 0.6352], ["O", "8f", 0.1117, 0.4756, 0.9268], ["O", "8f", 0.1199, 0.2154, 0.0045], ["O", "8f", 0.1502, 0.2743, 0.5491], ["O", "8f", 0.244, 0.1149, 0.7868]], "relaxed_in": "r²SCAN", "starting_structure": "a guess, made by putting other elements into another crystal's structure, and relaxing or resizing it with learned potentials"}, "ground_state": {"method": "r²SCAN", "program": "dft", "energy_above_hull_meV_per_atom": 0, "magnetic_order": "none"}, "run_times": {"this_property": ["r²SCAN relaxation in a fixed cell for the elastic constants, 9 runs (32 atoms, 48 k-points): from 21 s (3 steps) to 42 s (7 steps) on 16 vCPUs (AMD EPYC), summing to 4.8 min."]}}